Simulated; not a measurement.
{"property": "how strain changes a point defect's energies", "host": "diamond", "formula": "C", "defect": "W on a site of C", "symbol": "W_C", "method": "Plane-wave PAW DFT, in a supercell of 256 sites with one k-point away from Γ, Gaussian smearing of 0.01 eV and no symmetry, at 0 K and without vibrations, dispersion or spin–orbit coupling. Each charge starts from its own lowest site, structure and spin, which a search of many sites, rebonded shapes and random moves had found in r²SCAN and HSE06, without strain. Other low shapes or spins were tried again here, and any that came lower was taken. HSE06 relaxed the atoms to 0.005 eV/Å without strain, and to 0.01 at each strain of the series. DD-r²SCAN and r²SCAN each moved the atoms again, without strain. Each method has its own lattice and elastic constants, and its cutoff's middle is 390 eV in HSE06, 450 eV in DD-r²SCAN and 450 eV in r²SCAN. DD-r²SCAN is a dielectric-dependent global hybrid on r²SCAN, whose 17.3% of exact exchange is the inverse of r²SCAN's optical permittivity. G₀W₀ gives only the slope of the host's gap, on r²SCAN's orbitals and lattice and among 6×6×6 k-points. Each relaxed cell was searched for lower electronic states, with an open shell's net spin held. A strained one starts from the unstrained structure and magnetic order, so another form may come lower under strain. Dipoles come from the stress less the perfect supercell's, averaged over the defect's own symmetry. Charged formation energies have Kumagai and Oba's correction, with r²SCAN's static permittivity and its slope in the strain. Their dipoles take the band edge's own slope, in place of the program's estimated offset.", "known_error": "Against measurements, and as a share of their mean size, HSE06 missed the volumes of 12 dopants in Si, Ge, GaAs and diamond by 20% on average, the pressure shifts of 16 levels in Si, Ge, GaAs and InP by 19%, and the traceless dipoles of 6 defects in Si and diamond by 26%, with every clear sign right. Most of those levels' shifts are largely the band's own. No other host was checked, and so no oxide or nitride.", "definitions": "Strain and stress are positive in tension. The conventional cell's a lies along x and its b in the plane of x and y, and tensors are listed as xx, yy, zz, yz, xz and xy. The elastic dipole is minus the formation energy's slope in the strain, with the atoms' chemical potentials fixed. The relaxation volume is that energy's slope in the pressure, where 1 Å³ is 6.24 meV/GPa. It's the crystal's change of volume at a fixed number of sites. An atom's listed neighbours are only its nearest, and may leave out bonds that are over about a tenth longer. A charged defect's values depend on where its electrons go, and have the Fermi level tied to the valence band's top unless they name the conduction band. Where a strain splits either edge, dipoles and slopes take its mean, while the series takes the highest valence state and the lowest conduction one. Under biaxial strain the crystal is a film on the named plane with a free face, and under uniaxial stress a bar along the named direction with free sides, both by linear elasticity. Slopes are for the printed orientation under each equivalent plane or direction. The series takes at each sign the one that lowers the energy most, as if the defect could turn. Each charge is oriented and turned by itself, so the difference of two charges' printed slopes needn't be a level's.", "notes": ["By the search it can also take the charge -3, -2 and +2, at which it wasn't strained."], "host_crystal": {"space_group": "Fd-3m", "a_b_c_Å": {"HSE06": [3.545, 3.545, 3.545], "DD-r²SCAN": [3.546, 3.546, 3.546], "r²SCAN": [3.56, 3.56, 3.56]}, "volume_per_atom_Å3": {"HSE06": 5.57, "DD-r²SCAN": 5.57, "r²SCAN": 5.64}, "bulk_modulus_GPa": {"HSE06": 471, "DD-r²SCAN": 471, "r²SCAN": 451}, "elastic_constants_in_HSE06_GPa": {"C11": 1138, "C12": 137, "C44": 609}, "band_gap_eV": {"HSE06": 5.33, "DD-r²SCAN": 5.62, "r²SCAN": 4.36}, "gap_under_pressure_meV_per_GPa": {"HSE06": 5.3, "DD-r²SCAN": 5.4, "r²SCAN": 5.1, "G₀W₀": 6.2}, "dipole_to_add_per_unit_charge_for_the_conduction_band_in_HSE06_eV": [2.5, 2.5, 2.5, 0.0, 0.0, 0.0]}, "states": [{"charge": 1, "net_spin_μB": 1, "structure_in_HSE06": {"point_group_within_0.04_Å": "-42m", "in_words": "One W has 4 C at 1.85 Å and 12 C at 2.56 to 2.60 Å, and lies on a site of C, which in the perfect crystal has 4 neighbours at a mean 1.53 Å. The host's other largest moves are C by 0.32 Å, C by 0.32 Å, C by 0.32 Å and C by 0.32 Å. The largest moments, in μB, are 0.68 on W.", "nearest_atoms_Å": ["W 0.00 0.00 0.00", "C 1.06 -1.06 -1.09", "C -1.06 1.06 -1.09", "C -1.06 -1.06 1.09", "C 1.06 1.06 1.09", "C 1.81 -1.81 -0.01", "C -1.81 -1.81 0.01", "C 1.81 1.81 0.01", "C -1.81 1.81 -0.01", "C 0.01 1.83 1.84", "C -1.83 -0.01 1.84", "C 0.01 -1.83 -1.84", "C 1.83 -0.01 -1.84", "C -0.01 1.83 -1.84", "C -1.83 0.01 -1.84", "C -0.01 -1.83 1.84", "C 1.83 0.01 1.84"]}, "Bader_charges_and_volumes_in_HSE06": "W +1.77 e and 10.0 Å³", "elastic_dipole_eV": {"HSE06": [39.8, 39.8, 51.5, 0.0, 0.0, 0.0], "DD-r²SCAN": [40.4, 40.4, 51.7, 0.0, 0.0, 0.0], "r²SCAN": [39.4, 39.4, 50.6, 0.0, 0.0, 0.0]}, "relaxation_volume_Å3": {"HSE06": 14.9, "DD-r²SCAN": 15.0, "r²SCAN": 15.3}, "relaxation_volume_with_the_Fermi_level_at_the_conduction_band_Å3": {"HSE06": 15.7, "DD-r²SCAN": 15.9, "r²SCAN": 16.1}, "slopes_of_the_formation_energy": {"meV_per_%_of_biaxial_strain": {"(0 0 1)": {"HSE06": -673, "DD-r²SCAN": -694, "r²SCAN": -678}, "(0 1 0), (1 0 0)": {"HSE06": -817, "DD-r²SCAN": -832, "r²SCAN": -815}}, "meV_per_%_of_strain_under_uniaxial_stress": {"[1 1 0], [1 -1 0]": {"HSE06": -333, "DD-r²SCAN": -343, "r²SCAN": -335}, "[1 0 -1], [0 1 1], [1 0 1], [0 1 -1]": {"HSE06": -404, "DD-r²SCAN": -412, "r²SCAN": -402}}}}, {"charge": 0, "net_spin_μB": 2, "structure_in_HSE06": {"point_group_within_0.04_Å": "-43m", "in_words": "One W has 4 C at 1.86 Å and 12 C at 2.58 Å, and lies on a site of C, which in the perfect crystal has 4 neighbours at a mean 1.53 Å. The host's other largest moves are C by 0.33 Å, C by 0.33 Å, C by 0.33 Å and C by 0.33 Å. The largest moments, in μB, are 1.32 on W.", "nearest_atoms_Å": ["W 0.00 0.00 0.00", "C 1.07 -1.07 -1.07", "C -1.07 1.07 -1.07", "C -1.07 -1.07 1.07", "C 1.07 1.07 1.07", "C -1.83 -0.02 1.83", "C 0.02 1.83 1.83", "C 0.02 -1.83 -1.83", "C 1.83 -0.02 -1.83", "C -0.02 1.83 -1.83", "C -1.83 0.02 -1.83", "C 1.83 -1.83 -0.02", "C -1.83 -1.83 0.02", "C -0.02 -1.83 1.83", "C 1.83 1.83 0.02", "C 1.83 0.02 1.83", "C -1.83 1.83 -0.02"]}, "Bader_charges_and_volumes_in_HSE06": "W +1.50 e and 10.4 Å³", "elastic_dipole_eV": {"HSE06": [44.2, 44.2, 44.2, 0.0, 0.0, 0.0], "DD-r²SCAN": [44.7, 44.7, 44.7, 0.0, 0.0, 0.0], "r²SCAN": [43.5, 43.5, 43.5, 0.0, 0.0, 0.0]}, "relaxation_volume_Å3": {"HSE06": 15.0, "DD-r²SCAN": 15.2, "r²SCAN": 15.5}, "slopes_of_the_formation_energy": {"meV_per_%_of_biaxial_strain": {"(0 0 1), (0 1 0), (1 0 0)": {"HSE06": -778, "DD-r²SCAN": -795, "r²SCAN": -776}}, "meV_per_%_of_strain_under_uniaxial_stress": {"[1 1 0], [1 -1 0], [1 0 -1], [0 1 1], [1 0 1], [0 1 -1]": {"HSE06": -385, "DD-r²SCAN": -393, "r²SCAN": -383}}}}, {"charge": -1, "net_spin_μB": 1, "structure_in_HSE06": {"point_group_within_0.04_Å": "-42m", "in_words": "One W has 4 C at 1.86 Å and 12 C at 2.57 to 2.59 Å, and lies on a site of C, which in the perfect crystal has 4 neighbours at a mean 1.53 Å. The host's other largest moves are C by 0.32 Å, C by 0.32 Å, C by 0.32 Å and C by 0.32 Å. The largest moments, in μB, are 0.64 on W.", "nearest_atoms_Å": ["W 0.00 0.00 0.00", "C 1.07 -1.08 -1.07", "C -1.07 1.08 -1.07", "C -1.07 -1.08 1.07", "C 1.07 1.08 1.07", "C -1.82 -0.02 1.82", "C 1.82 -0.02 -1.82", "C -1.82 0.02 -1.82", "C 1.82 0.02 1.82", "C 0.03 1.83 1.83", "C 0.03 -1.83 -1.83", "C -0.03 1.83 -1.83", "C 1.83 -1.83 -0.03", "C -1.83 -1.83 0.03", "C -0.03 -1.83 1.83", "C 1.83 1.83 0.03", "C -1.83 1.83 -0.03"]}, "Bader_charges_and_volumes_in_HSE06": "W +1.21 e and 10.8 Å³", "elastic_dipole_eV": {"HSE06": [42.3, 50.0, 42.3, 0.0, 0.0, 0.0], "DD-r²SCAN": [42.8, 50.6, 42.8, 0.0, 0.0, 0.0], "r²SCAN": [41.6, 49.5, 41.6, 0.0, 0.0, 0.0]}, "relaxation_volume_Å3": {"HSE06": 15.3, "DD-r²SCAN": 15.5, "r²SCAN": 15.7}, "relaxation_volume_with_the_Fermi_level_at_the_conduction_band_Å3": {"HSE06": 14.4, "DD-r²SCAN": 14.6, "r²SCAN": 14.9}, "slopes_of_the_formation_energy": {"meV_per_%_of_biaxial_strain": {"(0 0 1), (1 0 0)": {"HSE06": -821, "DD-r²SCAN": -839, "r²SCAN": -822}, "(0 1 0)": {"HSE06": -726, "DD-r²SCAN": -744, "r²SCAN": -725}}, "meV_per_%_of_strain_under_uniaxial_stress": {"[1 1 0], [1 -1 0], [0 1 1], [0 1 -1]": {"HSE06": -407, "DD-r²SCAN": -415, "r²SCAN": -405}, "[1 0 -1], [1 0 1]": {"HSE06": -359, "DD-r²SCAN": -368, "r²SCAN": -358}}}}], "levels": [{"transition": "(+1/0)", "above_the_valence_band_eV": {"HSE06": 1.25, "DD-r²SCAN": 1.27, "r²SCAN": 0.72}, "growth_of_its_distance_from_the_valence_band_meV_per_GPa": {"HSE06": 1, "DD-r²SCAN": 1, "r²SCAN": 1}, "growth_of_its_distance_from_the_conduction_band_meV_per_GPa": {"HSE06": 4, "DD-r²SCAN": 4, "r²SCAN": 4}}, {"transition": "(0/-1)", "above_the_valence_band_eV": {"HSE06": 4.27, "DD-r²SCAN": 4.48, "r²SCAN": 3.72}, "growth_of_its_distance_from_the_valence_band_meV_per_GPa": {"HSE06": 1, "DD-r²SCAN": 2, "r²SCAN": 2}, "growth_of_its_distance_from_the_conduction_band_meV_per_GPa": {"HSE06": 4, "DD-r²SCAN": 4, "r²SCAN": 3}}], "agreement_of_the_methods": "Each of the defect's volumes and slopes has 3 methods. Of the 16 that aren't close to zero, they agree on every sign, and their range is a median 3% of the largest size.", "series_in_HSE06": {"hydrostatic_pressure": {"volume_change_%": [-1.5, 0.0, 1.5], "pressure_GPa": [7.27, 0.0, -6.85], "band_gap_eV": [5.365, 5.327, 5.29], "charge_+1": {"change_in_formation_energy_meV": [663, 0, -646], "the_same_at_the_conduction_band_meV": [701, 0, -683], "mean_distance_from_W_to_its_4_nearest_C_Å": [1.849, 1.855, 1.861]}, "charge_0": {"change_in_formation_energy_meV": [671, 0, -655], "mean_distance_from_W_to_its_4_nearest_C_Å": [1.854, 1.861, 1.867]}, "charge_-1": {"change_in_formation_energy_meV": [682, 0, -666], "mean_distance_from_W_to_its_4_nearest_C_Å": [1.852, 1.858, 1.864]}, "(+1/0)_above_the_valence_band_eV": [1.258, 1.25, 1.242], "(0/-1)_above_the_valence_band_eV": [4.285, 4.274, 4.263]}, "biaxial_strain_on_(0 0 1)_unless_another_is_named": {"strain_%": [-2.0, -1.0, 0.0, 1.0, 2.0], "stress_GPa": [-26.75, -12.89, 0.0, 11.97, 23.08], "volume_change_per_unit_strain": 1.76, "band_gap_eV": [5.068, 5.2, 5.327, 4.951, 4.59], "rise_of_the_valence_top_beyond_its_mean_slope_meV": [146, 69, 0, 130, 254], "what_spin–orbit_coupling_would_add_to_that_rise_meV": [0, 0, 0, -5, -5], "charge_+1": {"plane": ["(0 0 1)", "(0 0 1)", null, "(0 1 0)", "(0 1 0)"], "change_in_formation_energy_meV": [1454, 732, 0, -694, -1392], "the_same_at_the_conduction_band_meV": [1195, 605, 0, -1070, -2129], "mean_distance_from_W_to_its_4_nearest_C_Å": [1.84, 1.847, 1.855, 1.863, 1.87]}, "charge_0": {"change_in_formation_energy_meV": [1573, 782, 0, -773, -1535], "mean_distance_from_W_to_its_4_nearest_C_Å": [1.846, 1.853, 1.861, 1.868, 1.876]}, "charge_-1": {"plane": ["(0 1 0)", "(0 1 0)", null, "(0 0 1)", "(0 0 1)"], "change_in_formation_energy_meV": [1320, 660, 0, -966, -1916], "mean_distance_from_W_to_its_4_nearest_C_Å": [1.844, 1.851, 1.858, 1.865, 1.873]}, "(+1/0)_above_the_valence_band_eV": [1.369, 1.3, 1.25, 1.171, 1.107], "(0/-1)_above_the_valence_band_eV": [4.022, 4.153, 4.274, 4.081, 3.893]}, "uniaxial_stress_along_[1 1 0]_unless_another_is_named": {"strain_%": [-1.0, 0.0, 1.0], "stress_GPa": [-12.67, 0.0, 11.93], "volume_change_per_unit_strain": 0.87, "band_gap_eV": [5.246, 5.327, 5.129], "rise_of_the_valence_top_beyond_its_mean_slope_meV": [52, 0, 63], "what_spin–orbit_coupling_would_add_to_that_rise_meV": [-4, 0, -4], "charge_+1": {"direction": ["[1 1 0]", null, "[1 0 -1]"], "change_in_formation_energy_meV": [338, 0, -347], "the_same_at_the_conduction_band_meV": [257, 0, -545], "mean_distance_from_W_to_its_4_nearest_C_Å": [1.852, 1.855, 1.859]}, "charge_0": {"change_in_formation_energy_meV": [382, 0, -386], "mean_distance_from_W_to_its_4_nearest_C_Å": [1.857, 1.861, 1.865]}, "charge_-1": {"direction": ["[1 0 -1]", null, "[1 1 0]"], "change_in_formation_energy_meV": [304, 0, -476], "mean_distance_from_W_to_its_4_nearest_C_Å": [1.855, 1.858, 1.862]}, "(+1/0)_above_the_valence_band_eV": [1.294, 1.25, 1.21], "(0/-1)_above_the_valence_band_eV": [4.196, 4.274, 4.185]}}, "run_times": ["HSE06 relaxation and search for lower states of the perfect supercell, in the DFT code (256 atoms): 571 s on 8 vCPUs (AMD EPYC).", "HSE06 relaxation and search for lower states, in the DFT code, 3 runs (256 atoms): 25 to 54 s each on one H200.", "HSE06 relaxations and searches for lower states under strain of the perfect supercell, in the DFT code, 2 runs (256 atoms): 40 to 52 s each on one H200.", "HSE06 relaxations and searches for lower states under strain of the perfect supercell, in the DFT code, 3 runs (256 atoms): 32 to 60 s each on one H100.", "HSE06 relaxations and searches for lower states under strain, in the DFT code, 3 runs (256 atoms): 114 to 281 s each on one H200.", "r²SCAN relaxation and search for lower states of the perfect supercell, in the DFT code (256 atoms): 114 s on 8 vCPUs (AMD EPYC).", "r²SCAN relaxation, in the DFT code, 2 runs (256 atoms): 322 to 400 s each on 8 vCPUs (Intel Xeon).", "DD-r²SCAN relaxation and search for lower states of the perfect supercell, in the DFT code (256 atoms): 37 s on one H200.", "DD-r²SCAN relaxation and search for lower states, in the DFT code, 3 runs (256 atoms): 30 to 58 s each on one H200.", "r²SCAN relaxation and search for lower states, in the DFT code, 3 runs (256 atoms): 126 to 340 s each on 8 vCPUs (AMD EPYC)."]}